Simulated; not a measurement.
{"property": "local vibrational modes of a defect", "host": "zinc-blende InP", "formula": "InP", "defect": "N on a site of P", "symbol": "N_P", "charge": "0", "space_group_of_the_host": "F-43m", "series": ["Local modes of an atom on a site of P in zinc-blende InP", "Local modes of N_P in zinc-blende InP, by charge", "Local modes of N_P(0) across hosts"], "method": "Every value is calculated by DFT, and not measured, in the plane-wave PAW program VASP 6.6.1, and is in the meta-GGA r²SCAN unless it's under another method's name. The cell has 64 sites, on the lattice of r²SCAN in our DFT code, with a shifted 2×2×2 k-mesh, a cutoff of 500 eV and the PAW files In_d, N_GW_new and P_GW. Each run began with a rough one in PBEsol. The form and spin that it starts from were the lowest at this charge in HSE06, in a search of many sites, shapes and spins in our DFT code, on an earlier build, in which this charge is stable for some Fermi levels. That leaves out states whose carrier spreads into the host's bands. Such a search misses a lower form in about 4% of cases. r²SCAN relaxed that start, and moved the light atom (N#1) by ±0.02 Å along three axes. The other force constants began as the perfect supercell's in r²SCAN, with guessed springs for new bonds. Those that a local mode needs were then calculated, by further moves along it, until at least 95% of it lay along calculated moves. That analysis is by our own code. To compare methods, r²SCAN, the screened hybrid HSE06 and the GGAs PBEsol and RPBE were each set to relax the defect in a cell of 64 sites with one k-point, and to move it there along the highest of those modes, up to three (only the highest of a degenerate set), allowing for a small change in their shape. All keep that one lattice. Each method's own would change its values. There is no dispersion term, spin–orbit coupling, temperature or zero-point expansion of the lattice.", "lab_check": "For modes of heavier atoms, r²SCAN passed a check against 45 measured lines in semiconductors, with none in an oxide. It found no mode for one. Its harmonic values of the rest were 2.0% off on average and 9% at worst, and its changes between defects in one host were 8% off, with the right sign in 269 of the 270 that were over 3%. HSE06 was about 2% off, and PBEsol and RPBE 3 to 4% too low. Over both H and heavier atoms, 45 isotope shifts were 4.6% off. Most of the measured lines were read in abstracts, reviews and tables, and no mode in a gap of the host's bands was among them.", "known_error": "No larger cell was tried in this host. In silicon, a cell of this size with this k-mesh mostly gave wavenumbers up to 3% lower than one of 216 sites, and another structure for H beside Pt or Ag. Harder PAW files at 950 eV changed 115 defects' modes by 0.5% on average and 7% at most. Moving every atom changed three defects' by at most 0.2%. A mode near a band's edge can count as local in one cell and not in another, and one can be missed if it's weakly localised, above all in a gap, or if it lies mostly on a displaced neighbour. Under 1,000 cm⁻¹ HSE06's values, which come from its forces, are now and then rough. ", "definitions": "A local mode here lies outside the perfect crystal's phonon bands (over 1% above their top, or in a gap and 2.5% clear of them), and has at least 30% of its kinetic energy on the light atoms and their neighbours. The defect's other atoms may have modes of their own, which are given apart, and only where they were calculated and lie over 2% above the bands. The point group is that of the atoms within about 3 Å of the defect, to 0.05 Å. Modes that it makes degenerate are given as one, at their mean, since the cell's shape and its k-points can split them, and can lower the point group too. Wavenumbers are harmonic unless they're called anharmonic, and are for each element's commonest isotope. Whether a mode shows in infrared absorption or Raman scattering isn't calculated. A light atom's force constants and own wavenumbers are with every other atom held, along its three principal axes, and aren't lines of a spectrum. Its quartiles are those of the wavenumbers among which its kinetic energy along that axis is shared once all atoms move. Inside the host's bands these are rough, since they rest mostly on the perfect crystal's force constants, and are no sharp lines. A small v is a vacancy.", "structure_in_r²SCAN": {"shape": "One N lies on a 4-fold site of P, with 4 In at 2.26 Å.", "point_group": "Td", "atoms_Å": {"N#1": "0.000 0.000 0.000", "In#2": "-1.303 1.306 1.304", "In#3": "1.306 -1.302 1.306", "In#4": "1.304 1.306 -1.303", "In#5": "-1.305 -1.305 -1.305"}, "largest_force_left_eV/Å": 0.009}, "electrons_in_r²SCAN": {"net_spin_μB": 0, "least_gap_within_one_spin_at_the_k_point_eV": 1.61, "energies_of_other_net_spins_above_it_unrelaxed_with_64_sites_and_one_k_point_eV": {"2 μB": 1.56}}, "top_of_the_host's_phonon_bands_in_r²SCAN": "341 cm⁻¹, from the force constants of a perfect cell of 216 sites. Those lack the long-range field of the longest longitudinal optical waves, which may lie higher, or in a gap. Without that field a gap among the optical bands can also close, and a mode in it then isn't listed.", "local_modes": [{"r²SCAN_wavenumber_cm⁻¹": 435, "degeneracy": 3, "split_in_this_cell_into_cm⁻¹": [435, 435, 435], "lies": "27% above the host's phonon bands", "shares_of_its_kinetic_energy": {"N#1": 0.94}, "isotopes_in_r²SCAN": [{"change": "¹⁵N in place of ¹⁴N at N#1", "wavenumber_cm⁻¹": 421, "shift_cm⁻¹": -13.8}], "by_method_with_64_sites_and_one_k_point_cm⁻¹": {"r²SCAN": 440, "HSE06": 446, "PBEsol": 430, "RPBE": 431}, "methods'_range_as_%_of_their_mean": 3.7}], "light_atoms_in_r²SCAN": [{"atom": "N#1", "neighbours_Å": {"In#4": 2.259, "In#2": 2.259, "In#3": 2.26, "In#5": 2.26}, "principal_axes": [{"axis": "-0.13 -0.86 0.50", "force_constant_eV/Å²": 9.31, "own_wavenumber_cm⁻¹": 425, "quartiles_cm⁻¹": [440, 440, 440]}, {"axis": "-0.44 0.50 0.75", "force_constant_eV/Å²": 9.31, "own_wavenumber_cm⁻¹": 425, "quartiles_cm⁻¹": [430, 430, 430]}, {"axis": "0.89 0.12 0.44", "force_constant_eV/Å²": 9.29, "own_wavenumber_cm⁻¹": 425, "quartiles_cm⁻¹": [430, 430, 430]}]}], "bonds_by_method_with_64_sites_and_one_k_point_Å": {"mean from N#1 to In#4, In#2, In#3 and In#5": {"r²SCAN": 2.26, "HSE06": 2.257, "PBEsol": 2.257, "RPBE": 2.267}}, "host_crystal": {"primitive_cell_Å": ["2.9534 -2.9534 0.0000", "-2.9534 0.0000 -2.9533", "2.9534 2.9534 0.0000"], "supercell_matrices": {"64 sites": [[-2, -4, -2], [-2, 0, 2], [-2, 0, -2]]}}, "run_times": ["r²SCAN relaxation, force constants and local modes, in VASP, in the small cell, on a 2×2×2 k-mesh (64 atoms): 4,336 s on 32 vCPUs (AMD EPYC).", "r²SCAN relaxation and displacements, in VASP, in the small cell (64 atoms): 1,294 s on 16 vCPUs (AMD EPYC).", "HSE06 relaxation and displacements, in VASP, in the small cell (64 atoms): 1,182 s on 32 vCPUs (AMD EPYC).", "PBEsol relaxation and displacements, in VASP, in the small cell (64 atoms): 499 s on 16 vCPUs (Intel Xeon).", "RPBE relaxation and displacements, in VASP, in the small cell (64 atoms): 395 s on 16 vCPUs (AMD EPYC).", "r²SCAN single point at another spin, in VASP, in the small cell (64 atoms): 433 s on 16 vCPUs (AMD EPYC)."]}